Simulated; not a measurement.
{"formula": "Sc3PtSn3", "space_group": "C2/m", "property": "plasma frequency and Fermi velocity", "method": {"name": "r²SCAN", "program": "The DFT code and BoltzTraP2 26.3.1", "known_error": "In our tests on 28 metals, its plasma frequencies missed the measured ones by 13% in the median and were mostly too high, most of all in the magnets Fe and FeSn, at 1.7 and 2.6 times the measured."}, "notes": ["BoltzTraP2 interpolated the bands from 1564 irreducible k-points. The sums over the Fermi surface are at 300 K, without spin–orbit coupling. The plasma frequency is Drude's, unscreened. All electrons are taken to have one mean free path λ, which isn't calculated. Correlations that make electrons heavier are left out."], "structure": {"cell": {"a": 10.613, "b": 4.263, "c": 14.527, "beta": 108.95}, "sites": [["Sc", "4i", 0.0088, 0, 0.3718], ["Sc", "4i", 0.0977, 0, 0.9281], ["Sc", "4i", 0.2236, 0, 0.238], ["Pt", "4i", 0.2686, 0, 0.6281], ["Sn", "4i", 0.3559, 0, 0.4669], ["Sn", "4i", 0.3676, 0, 0.9226], ["Sn", "4i", 0.5024, 0, 0.7739]], "relaxed_in": "r²SCAN", "starting_structure": "a guess, made by putting other elements into a known structure and scaling its cell"}, "values": {"plasma_frequency_eV": 2.31, "rms_fermi_velocity_1e5_m_per_s": 2.91, "resistivity_times_mean_free_path_1e-16_ohm_m2": 29.6, "lowest_plasma_frequency_eV": 1.76, "highest_plasma_frequency_eV": 2.66, "resistivity_times_mean_free_path_along_best_axis_1e-16_ohm_m2": 22.6, "resistivity_times_mean_free_path_along_worst_axis_1e-16_ohm_m2": 46.9}, "ground_state": {"method": "r²SCAN", "program": "dft", "energy_above_hull_meV_per_atom": 76, "magnetic_order": "none"}, "notes_on_the_results": {"notes": ["The plasma frequency is 2.66 eV at 4° from a, 2.40 along b and 1.76 at 4° from the normal to the ab plane, with a root mean square of 2.31. On their own k-mesh, these sums have 0.54 states per eV and atom at the Fermi level.", "The resistivity times λ is 22.6 × 10⁻¹⁶ Ω m² at 2° from a, 28.0 along b and 46.9 at 2° from the normal to the ab plane, with a harmonic mean of 29.6."]}, "run_times": {"this_property": ["r²SCAN single point with band energies, 8 runs (14 atoms, 144 k-points): from 9 s (bands at 82 k-points) to 54 s (bands at 782 k-points) on 16 vCPUs, summing to 4.5 min.", "BoltzTraP2, band interpolation and Boltzmann transport, 4 runs (14 atoms, 9 bands): from 2 s (82 irreducible k-points) to 13 s (1,564 irreducible k-points) on 4 vCPUs (Intel Xeon), summing to 22 s.", "Together these used 73 vCPU-minutes."]}}